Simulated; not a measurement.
{"series": "Pairs of Ti on a site of Hf with a defect on a site of Si in zircon-type HfSiO4, at the charge -3", "what_changes": "the partner", "about": "These values are gathered from the members' own records, and the series may have further members that aren't given here. A pair of members is compared in the methods that have both. The methods disagree on it if two put it in opposite orders, each by more than any stated margin, and it's otherwise too close to tell if one is within that margin. Signs are counted likewise. A percentage is null where the mean size is within the margin. Agreement between methods doesn't show that they're right.", "quantities": [{"quantity": "the relaxation volume with the Fermi level tied to the valence band's edge, in Å³", "methods_and_checks": ["Plane-wave PAW DFT, from supercells' stresses, with each method on its own lattice. Against measurements, and as a share of their mean size, HSE06 missed the volumes of 12 dopants in Si, Ge, GaAs and diamond by 20% on average, the pressure shifts of 16 levels in Si, Ge, GaAs and InP by 19%, and the traceless dipoles of 6 defects in Si and diamond by 26%, with every clear sign right. Most of those levels' shifts are largely the band's own. No other host was checked, and so no oxide or nitride."], "members": [{"member": "B on a site of Si", "note": "In the search this pair lay above its separated parts at every Fermi level, so it isn't bound, and would last only while they can't move.", "HSE06": 1.9, "DD-r²SCAN": 1.8, "r²SCAN": 1.4}, {"member": "a vacancy of Si", "HSE06": 7.4, "DD-r²SCAN": 6.2, "r²SCAN": 6.4}], "agreement": {"margin": 0.7, "all methods": {"on_each_member's_sign": {"agree": 2, "disagree": 0}, "on_each_pair's_order": {"agree": 1, "disagree": 0}}, "DD-r²SCAN against HSE06": {"on_each_member's_sign": {"agree": 2, "disagree": 0}, "on_each_pair's_order": {"agree": 1, "disagree": 0}, "mean_difference": -0.65, "mean_absolute_difference_as_percent_of_the_mean_size": 14.0, "mean_absolute_difference_in_changes_between_members_as_percent_of_their_mean_size": 20.0}, "r²SCAN against HSE06": {"on_each_member's_sign": {"agree": 2, "disagree": 0}, "on_each_pair's_order": {"agree": 1, "disagree": 0}, "mean_difference": -0.75, "mean_absolute_difference_as_percent_of_the_mean_size": 16.1, "mean_absolute_difference_in_changes_between_members_as_percent_of_their_mean_size": 9.1}}}]}